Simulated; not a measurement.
{"formula": "BaPd4Si12", "space_group": "Im-3", "property": "Bader charges", "method": {"name": "r²SCAN, with Bader's analysis of the density", "program": "our DFT code", "known_error": "In our tests on over 100 crystals, our DFT code's and VASP's mean charges of an element differed by 0.01 e in the median, and by about 0.3 e at most, in perchlorates, where our DFT code's match a calculation with all the electrons."}, "notes": ["A Bader charge is not an oxidation state: in a salt it's usually smaller, and in an alloy it also counts how the atoms share the space.", "Our own script averages the atoms' charges, and gives any maximum of the density on a bond between two like atoms of a non-metal or metalloid to those atoms.", "Electrons between the atoms, as in an electride, count as an atom's unless the density has a maximum there."], "structure": {"cell": {"a": 8.44}, "sites": [["Ba", "2a", 0, 0, 0], ["Pd", "8c", 0.25, 0.25, 0.25], ["Si", "24g", 0, 0.1491, 0.3608]], "relaxed_in": "r²SCAN", "starting_structure": "a guess, made by putting other elements into a known structure and scaling its cell"}, "values": {"mean_charges_e": {"Ba": 1.22, "Pd": -1.0, "Si": 0.23}, "mean_basin_volumes_Å3": {"Ba": 22.8, "Pd": 20.1, "Si": 16.5}}, "ground_state": {"method": "r²SCAN", "program": "our DFT code", "energy_above_hull_meV_per_atom": 187, "magnetic_order": "none"}, "run_times": {"this_property": ["Our DFT code, r²SCAN single point with Bader charges (17 atoms, 7×7×7 k-mesh): 29 s on 4 vCPUs (AMD EPYC)."]}}